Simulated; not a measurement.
{"formula": "Ba2RhN2", "space_group": "I4/mmm", "property": "Bader charges", "method": {"name": "r²SCAN, with Bader's analysis of the density", "program": "our DFT code", "known_error": "In our tests on over 100 crystals, our DFT code's and VASP's mean charges of an element differed by 0.01 e in the median, and by about 0.3 e at most, in perchlorates, where our DFT code's match a calculation with all the electrons."}, "notes": ["A Bader charge is not an oxidation state: in a salt it's usually smaller, and in an alloy it also counts how the atoms share the space.", "Our own script averages the atoms' charges, and gives any maximum of the density on a bond between two like atoms of a non-metal or metalloid to those atoms.", "Electrons between the atoms, as in an electride, count as an atom's unless the density has a maximum there.", "The remaining notes are on the crystal's structure and ground state.", "r²SCAN can give a metal moments that are too large, or that the real one lacks, and can choose the wrong order."], "caution": "The crystal's structure or ground state is in some doubt; see the notes after the results.", "structure": {"cell": {"a": 4.138, "c": 13.09}, "sites": [["Ba", "4e", 0, 0, 0.3574], ["Rh", "2a", 0, 0, 0], ["N", "4e", 0, 0, 0.1409]], "relaxed_in": "r²SCAN", "starting_structure": "a guess, made by putting other elements into a structure that a learned potential had relaxed, and scaling its cell"}, "values": {"mean_charges_e": {"Ba": 1.37, "Rh": 0.04, "N": -1.39}, "mean_basin_volumes_Å3": {"Ba": 26.1, "Rh": 24.7, "N": 17.5}}, "ground_state": {"method": "r²SCAN", "program": "our DFT code", "energy_above_hull_meV_per_atom": 101, "magnetic_order": "ferromagnetic"}, "notes_on_the_results": {"notes": ["The remaining notes are on the crystal's structure and ground state.", "A distortion to a lower symmetry strains the crystal by up to 0.4%, which is averaged out in the structure that is given.", "The ground state leaves out spin–orbit coupling, which is strong on Rh, and can change or remove the moments, and with them the order and any gap."]}, "run_times": {"this_property": ["Our DFT code, r²SCAN single point with Bader charges (5 atoms, 768 k-points, spin-polarised): 62 s on 4 vCPUs (AMD EPYC)."]}}